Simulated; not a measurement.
{"formula": "Ba4Ru3TaO12", "space_group": "R-3m", "property": "a calculation that gave no result", "of": {"calculation": "magnetocrystalline anisotropy", "settings": {"functional": "r2SCAN", "self-consistent": false}}, "method": {"name": "magnetocrystalline anisotropy, for the crystal as relaxed in r²SCAN", "program": "dft"}, "notes": ["The remaining notes are on the crystal's structure and ground state.", "The magnetic orders were compared without spin–orbit coupling, which is strong on Ru, and can change which is lowest.", "r²SCAN can choose the wrong magnetic order, or give one to a crystal that really has none."], "caution": "The crystal's structure or ground state is in some doubt; see the notes after the results.", "structure": {"cell": {"a": 5.77, "c": 28.692}, "sites": [["Ba", "6c", 0, 0, 0.2138], ["Ba", "6c", 0, 0, 0.371], ["Ru", "3a", 0, 0, 0], ["Ru", "6c", 0, 0, 0.0878], ["Ta", "3b", 0, 0, 0.5], ["O", "18h", 0.1561, 0.8439, 0.9558], ["O", "18h", 0.1636, 0.8364, 0.5393]], "relaxed_in": "r²SCAN", "starting_structure": "a guess, made by putting other elements into another crystal's structure, and relaxing or resizing it with learned potentials"}, "ground_state": {"method": "r²SCAN", "program": "dft", "energy_above_hull_meV_per_atom": 0, "magnetic_order": "antiferromagnetic"}, "notes_on_the_results": {"notes": ["The anisotropy is not settled, since second variation couldn't be solved, and self-consistent runs alone aren't made for an order of so low a symmetry. The finest k-mesh has 36 points, with a smearing of 0.05 eV.", "The remaining notes are on the crystal's structure and ground state.", "In its magnetic order, a distortion strains the crystal by up to 0.6% and shifts atoms by up to 0.02 Å, which is averaged out in the structure that is given.", "The ground state's band edges weren't searched for again with spin–orbit coupling, so its gap with that may be too wide.", "Without a U, the gap in r²SCAN of a compound with moments on an open d shell can be several times too narrow."]}, "run_times": {"this_calculation": ["r²SCAN single point with force-theorem magnetic anisotropy, stopped by an error (40 atoms, 36 k-points, spin-polarised): 3.7 min on 16 vCPUs (AMD EPYC).", "r²SCAN single point (40 atoms, 36 k-points, spin-polarised): 1.8 min on 16 vCPUs (AMD EPYC).", "pymatgen, Ewald sums of magnetic dipoles: 2 s on 4 vCPUs (AMD EPYC).", "Together these used 88 vCPU-minutes."]}}